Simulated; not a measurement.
{"formula": "Na8VP4", "space_group": "Fd-3m", "property": "magnetic ground state among collinear orders", "method": {"name": "r²SCAN", "program": "dft", "known_error": "On metals of V to Ni other than oxides and halides in our tests, it told rightly whether a magnet has a net moment or is an antiferromagnet in 82 of 96, made strong magnets' net moments 14% too large on average, and gave moments to 13 of 22 that have no magnetic order. Its competing phases and elements may have used any of our builds. Put on one zero, their energies agreed within 0.13 meV per atom in nine of ten, but about one magnetic run in fifty ended in another state."}, "notes": ["The moments are spins alone, and a site's is that within a sphere whose radius is about 0.4 of its atom's shortest bond.", "The polarisation is averaged over about 0.1 eV.", "r²SCAN can give a metal moments that are too large, or that the real one lacks, and can choose the wrong order."], "caution": "Some of these results are doubtful; see the notes after them.", "structure": {"origin_choice": 2, "cell": {"a": 13.319}, "sites": [["Na", "16c", 0, 0, 0], ["Na", "48f", 0.4044, 0.125, 0.125], ["V", "8a", 0.125, 0.125, 0.125], ["P", "32e", 0.2273, 0.2273, 0.2273]], "relaxed_in": "r²SCAN", "starting_structure": "a guess, made by putting other elements into another crystal's structure, and relaxing or resizing it with learned potentials"}, "values": {"magnetic_order": "ferromagnetic", "kind_of_order_is_decided_in_this_method": true, "net_moment_μB_per_formula_unit": 1.0, "magnetisation_T": 0.039, "site_moments_μB": {"V": 1.06, "P": -0.05}, "spin_polarisation_at_fermi_level_percent": 100, "whole_band_gap_of_the_insulating_spin_eV": 1.74, "list_of_orders": [{"order": "parallel spins", "energy_meV_per_magnetic_atom": 0}, {"order": "spins opposed in 1/4 of the V–V pairs at 5.77 Å", "energy_meV_per_magnetic_atom": 37}, {"order": "spins opposed in half of the V–V pairs at 5.77 Å", "energy_meV_per_magnetic_atom": 59}, {"order": "spins opposed in 3/4 of the V–V pairs at 5.77 Å", "energy_meV_per_magnetic_atom": 94}, {"order": "spins opposed in all of the V–V pairs at 5.77 Å", "energy_meV_per_magnetic_atom": 120}]}, "ground_state": {"method": "r²SCAN", "program": "dft", "energy_above_hull_meV_per_atom": 0}, "notes_on_the_results": {"notes": ["By their coarse meshes of k-points, the list's energies can be several meV off.", "This is the lowest state found from six collinear starts. The list's distances and energies, per V, are from rougher runs with fewer k-points, on the structure relaxed from parallel spins. With the full k-points, and relaxed only where that promised a gain, the best other state lies 37 meV per V higher. The list leaves out the state without moments, which lies at +282.", "It is a half-metal, with its gap in the minority spin.", "The ground state's bands, in r²SCAN, touch or overlap only slightly, and that functional can close a real gap."]}}